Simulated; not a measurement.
{"property": "local vibrational modes of a defect", "host": "silicon", "formula": "Si", "defect": "S on a site of Si paired with Te on a site of Si", "symbol": "S_Si–Te_Si", "charge": "+1", "space_group_of_the_host": "Fd-3m", "series": ["Local modes of S on a site of Si paired with another defect, in silicon", "Local modes of S_Si–Te_Si in silicon, by charge", "Local modes of S_Si–Te_Si(+1) across hosts"], "method": "Every value is calculated by DFT, and not measured, in the plane-wave PAW program VASP 6.6.1, and is in the meta-GGA r²SCAN unless it's under another method's name. The cell has 216 sites, on the lattice of r²SCAN in our DFT code, with one mean-value k-point, a cutoff of 500 eV and the PAW files S_GW, Si and Te_GW. Its charge has a uniform background, and its forces no correction for that. Each run began with a rough one in PBEsol, from neutral atoms, whose mismatch in charge can set off a BRMIX warning there. The form and spin that it starts from were the lowest at this charge in HSE06, in a search of many sites, shapes and spins in our DFT code, on an earlier build, in which this charge is stable for some Fermi levels. That leaves out states whose carrier spreads into the host's bands. Such a search misses a lower form in about 4% of cases. r²SCAN relaxed that start, and moved the light atom (S#1) by ±0.02 Å along three axes. The other force constants began as the perfect supercell's in r²SCAN, with guessed springs for new bonds. Those that a local mode needs were then calculated, by further moves along it, until at least 95% of it lay along calculated moves. That analysis is by our own code. To compare methods, r²SCAN, the screened hybrid HSE06 and the GGAs PBEsol and RPBE were each set to relax the defect in a cell of 64 sites with one k-point, and to move one light atom there along its stiffest axis. All keep that one lattice. Each method's own would change its values. There is no dispersion term, spin–orbit coupling, temperature or zero-point expansion of the lattice.", "lab_check": "For modes of heavier atoms, r²SCAN passed a check against 45 measured lines in semiconductors, with none in an oxide. It found no mode for one. Its harmonic values of the rest were 2.0% off on average and 9% at worst, and its changes between defects in one host were 8% off, with the right sign in 269 of the 270 that were over 3%. HSE06 was about 2% off, and PBEsol and RPBE 3 to 4% too low. Over both H and heavier atoms, 45 isotope shifts were 4.6% off. Most of the measured lines were read in abstracts, reviews and tables, and no mode in a gap of the host's bands was among them.", "known_error": "In four defects in silicon, a 2×2×2 k-mesh changed the local modes in this cell by at most 1.3%. But it changed the two of H beside Pt by 6% and 25%, and H beside Ag didn't converge on it, so a defect with a deep level and a soft bond can be much further off. Harder PAW files at 950 eV changed 115 defects' modes by 0.5% on average and 7% at most. Moving every atom changed three defects' by at most 0.2%. A mode near a band's edge can count as local in one cell and not in another, and one can be missed if it's weakly localised, above all in a gap, or if it lies mostly on a displaced neighbour. Under 1,000 cm⁻¹ HSE06's values, which come from its forces, are now and then rough. ", "definitions": "A local mode here lies outside the perfect crystal's phonon bands (over 1% above their top, or in a gap and 2.5% clear of them), and has at least 30% of its kinetic energy on the light atoms and their neighbours. The defect's other atoms may have modes of their own, which are given apart, and only where they were calculated and lie over 2% above the bands. The point group is that of the atoms within about 3 Å of the defect, to 0.05 Å. Modes that it makes degenerate are given as one, at their mean, since the cell's shape and its k-points can split them, and can lower the point group too. Wavenumbers are harmonic unless they're called anharmonic, and are for each element's commonest isotope. Whether a mode shows in infrared absorption or Raman scattering isn't calculated. A light atom's force constants and own wavenumbers are with every other atom held, along its three principal axes, and aren't lines of a spectrum. Its quartiles are those of the wavenumbers among which its kinetic energy along that axis is shared once all atoms move. Inside the host's bands these are rough, since they rest mostly on the perfect crystal's force constants, and are no sharp lines. A small v is a vacancy.", "notes": ["In r²SCAN an empty level lies only 0.23 eV above a filled one of the same spin, which can soften its modes too much."], "structure_in_r²SCAN": {"shape": "One S lies 0.81 Å from a 4-fold site of Si, with 3 Si at 2.29 to 2.31 Å. One Te lies on a 4-fold site of Si, with 3 Si at 2.57 Å and 1 S at 3.21 Å. Those two atoms are 3.21 Å apart.", "point_group": "within 0.15 Å of C3v", "atoms_Å": {"S#1": "0.000 0.000 0.000", "Si#2": "-0.995 -1.802 0.995", "Si#3": "-1.020 0.981 -1.829", "Si#4": "1.831 0.979 1.022", "Te#5": "1.850 -1.856 -1.849"}, "largest_force_left_eV/Å": 0.01}, "electrons_in_r²SCAN": {"net_spin_μB": 1, "moments_in_the_atoms'_spheres_μB": {"Si#4": 0.05}, "least_gap_within_one_spin_at_the_k_point_eV": 0.23, "energies_of_other_net_spins_above_it_unrelaxed_with_64_sites_and_one_k_point_eV": {"3 μB": 1.37}}, "top_of_the_host's_phonon_bands_in_r²SCAN": "519 cm⁻¹, from the force constants of a perfect cell of 216 sites.", "local_modes": "In r²SCAN none was found about S#1, whose motion is shared among the host's own modes, or only weakly localised.", "light_atoms_in_r²SCAN": [{"atom": "S#1", "neighbours_Å": {"Si#2": 2.286, "Si#3": 2.312, "Si#4": 2.314}, "principal_axes": [{"axis": "0.40 0.82 -0.41", "force_constant_eV/Å²": 10.1, "own_wavenumber_cm⁻¹": 293, "quartiles_cm⁻¹": [200, 290, 360]}, {"axis": "0.71 0.01 0.70", "force_constant_eV/Å²": 7.71, "own_wavenumber_cm⁻¹": 256, "quartiles_cm⁻¹": [170, 280, 280]}, {"axis": "0.58 -0.57 -0.58", "force_constant_eV/Å²": 3.55, "own_wavenumber_cm⁻¹": 174, "quartiles_cm⁻¹": [160, 180, 190]}]}], "own_wavenumber_of_S#1_along_its_stiffest_axis": {"by_method_with_64_sites_and_one_k_point_cm⁻¹": {"r²SCAN": 296, "HSE06": 307, "PBEsol": 290, "RPBE": 291}, "methods'_range_as_%_of_their_mean": 5.7}, "bonds_by_method_with_64_sites_and_one_k_point_Å": {"mean from S#1 to Si#2, Si#3 and Si#4": {"r²SCAN": 2.295, "HSE06": 2.292, "PBEsol": 2.298, "RPBE": 2.305}}, "host_crystal": {"primitive_cell_Å": ["0.0000 2.7221 -2.7221", "-2.7221 -2.7221 0.0000", "0.0000 2.7221 2.7221"], "supercell_matrices": {"216 sites": [[-3, -6, -3], [-3, 0, 3], [-3, 0, -3]], "64 sites": [[-2, -4, -2], [-2, 0, 2], [-2, 0, -2]]}}, "run_times": ["r²SCAN relaxation, force constants and local modes, in VASP, in the main cell (216 atoms): 3,671 s on 32 vCPUs (Intel Xeon).", "r²SCAN relaxation and displacements, in VASP, in the small cell (64 atoms): 272 s on 16 vCPUs (AMD EPYC).", "HSE06 relaxation and displacements, in VASP, in the small cell (64 atoms): 470 s on 32 vCPUs (AMD EPYC).", "PBEsol relaxation and displacements, in VASP, in the small cell (64 atoms): 156 s on 16 vCPUs (AMD EPYC).", "RPBE relaxation and displacements, in VASP, in the small cell (64 atoms): 141 s on 16 vCPUs (AMD EPYC).", "r²SCAN single point at another spin, in VASP, in the small cell (64 atoms): 61 s on 16 vCPUs (AMD EPYC)."]}